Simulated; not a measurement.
{"material": "Pnma Sb₂Se₃(101) on P2₁/c ZnAs₂(100)", "family": "junctions of semiconductors and insulators", "design": {"substrate": "ZnAs2", "film": "Sb2Se3", "fit": 1}, "method": "One abrupt interface between two stoichiometric slabs in vacuum, at 0 K, with the film strained to the substrate. Indices are on the axes of each space group's standard setting. Each crystal was relaxed beforehand in r²SCAN+rVV10 in VASP. The learned potential PET-MAD ranked its faces and endings, and with D3 chose the arrangement, and but for magnetic metals and some other magnets set the film's thinning and inner displacements and each slab's far face, which DFT holds as they are. r²SCAN+rVV10 in our DFT code (PAW, 480 eV, dipole correction) relaxed up to 6 Å on each side of the interface, and the same atoms of each slab alone, for up to three pairs of endings. The values are those of the pair with the highest work of separation less the cost of its two cuts, which is the potential's less what the bare slabs gain in DFT. Band edges are those of the unstrained bulk crystals in HSE06, plus any spin–orbit shift from r²SCAN in VASP, lined up by the atoms' potentials in each slab's middle, and followed to the interface along any field there.", "check_against_measurements": {"summary": "The valence offsets were compared with published measurements on 103 pairs, whatever face was measured, and the conduction offsets on 40, many of them derived from measured gaps. They were 0.91 and 0.93 eV off (root mean square). Half of the valence offsets were within 0.38 eV, but 19 missed by over 1 eV, and the worst by 3.9 eV. Sorted afterwards, those with a face that is said to be made neutral by a partly filled plane, or with a warning of a field, did no better than predicting no change, and those with a gap of over 6 eV were about 1.2 eV off. The work and the dipole are unchecked. About a fifth of the library was added after this comparison: most of its magnets, ordered alloys and semimetals, every crystal of over 24 atoms, and those with Pr, Nd or a noble gas.", "properties": {"valence offset": {"bar": "missed, with a mean error in a change of 0.92 eV, against a bar of 0.35 and 1.76 for predicting no change", "least_change_taken_as_resolved": "0.95 eV"}, "conduction offset": {"bar": "missed, with a mean error in a change of 0.70 eV, against a bar of 0.35 and 1.42 for predicting no change", "least_change_taken_as_resolved": "0.95 eV"}}}, "warnings": ["Nothing tests whether the two crystals would react, or whether this interface could be grown. Other faces, endings or oxygen contents can give very different values."], "caution": "Some of these results are doubtful; see the notes after them.", "substrate": {"formula": "ZnAs2", "space_group": "P2_1/c", "lattice_lengths_A": [9.262, 7.651, 7.978], "face": "(100)", "cells_in_the_ending": 1, "outer_planes_before_relaxing": "Zn₂As₂, As₄ at 1.3 Å, Zn₂As₂ at 2.8 Å", "hse06_gap_eV": 0.88, "r2scan_rvv10_gap_without_spin_orbit_coupling_eV": 0.49, "spin_orbit_coupling_included": true, "bare_ionisation_energy_eV": 4.61, "bare_electron_affinity_eV": 3.73}, "film": {"formula": "Sb2Se3", "space_group": "Pnma", "lattice_lengths_A": [11.993, 3.991, 11.636], "face": "(101)", "cells_in_the_ending": 1, "outer_planes_before_relaxing": "Se, Se at 1.4 Å, Sb at 1.8 Å, SbSe at 2.2 Å", "note": "The lattice lengths are the unstrained crystal's, and the bare levels the strained film's.", "hse06_gap_eV": 1.34, "r2scan_rvv10_gap_without_spin_orbit_coupling_eV": 1.12, "spin_orbit_coupling_included": true, "bare_ionisation_energy_eV": 5.76, "bare_electron_affinity_eV": 4.42}, "fit": "2 cells of Sb₂Se₃(101) on 2 of ZnAs₂(100), with [010] along [010], in 122.1 Å² and 264 atoms; the film is strained by −4.2% and −4.5% in the plane and +3.5% along its normal", "values": {"valence_offset_eV": -0.9, "conduction_offset_eV": -0.44, "work_of_separation_J_per_m2": 0.43, "shortest_distance_across_A": 2.49, "interface_dipole_eV": 0.25, "alignment": "staggered (type II), with the lower conduction edge in Sb₂Se₃ and the higher valence edge in ZnAs₂"}, "standard_errors": {}, "definitions": {"valence_offset_eV": "The film's valence edge less the substrate's.", "conduction_offset_eV": "The film's conduction edge less the substrate's.", "work_of_separation_J_per_m2": "The energy to part the interface into two relaxed slabs, with the film still strained.", "shortest_distance_across_A": "The shortest distance between an atom of the substrate and one of the film.", "interface_dipole_eV": "How far joining raises the film's levels against the substrate's, from where a common vacuum level puts them."}, "search": ["the learned potential PET-MAD, with D3's dispersion, relaxed 32 placings, and has a work of separation of 0.43 J/m² for this one", "ZnAs₂ ends, before relaxing and in one cell of its face, in Zn₂As₂, As₄ at 1.3 Å, Zn₂As₂ at 2.8 Å", "Sb₂Se₃ ends, before relaxing and in one cell of its face, in Se, Se at 1.4 Å, Sb at 1.8 Å, SbSe at 2.2 Å"], "other_endings": [], "bonding": "shortest distance across 2.49 Å (Se–Zn, the film's atom first); contacts within 1.17 times their covalent radii and 0.7 Å of both atoms' shortest: Se–Zn 2.5 per nm² at 2.49–2.64 Å, Sb–As 1.6 per nm² at 2.70–3.00 Å", "structure": {"cell_A": [[7.651, 0.0, 0.0], [0.0, 15.955, 0.0], [0.0, 0.0, 67.2]], "symbols": "Zn Zn As As As As As As Zn Zn As As As As Zn Zn As As As As As As Zn Zn Zn Zn As As As As As As Zn Zn As As As As Zn Zn As As As As As As Zn Zn Zn Zn As As As As As As Zn Zn As As As As Zn Zn As As As As As As Zn Zn Zn Zn As As As As As As Zn Zn As As As As Zn Zn As As As As As As Zn Zn Zn Zn As As As As As As Zn Zn As As As As Zn Zn As As As As As As Zn Zn Zn Zn As As As As As As Zn Zn As As As As Zn Zn As As As As As As Zn Zn Se Se Sb Se Sb Sb Se Sb Se Se Se Se Sb Se Sb Sb Se Sb Se Se Se Se Sb Se Sb Sb Se Sb Se Se Se Se Sb Se Sb Sb Se Sb Se Se Se Se Sb Se Sb Sb Se Sb Se Se Se Se Sb Se Sb Sb Se Sb Se Se Se Se Sb Se Sb Sb Se Sb Se Se Se Se Sb Se Sb Sb Se Sb Se Se Se Se Sb Se Sb Sb Se Sb Se Se Se Se Sb Se Sb Sb Se Sb Se Se Se Se Sb Se Sb Sb Se Sb Se Se Se Se Sb Se Sb Sb Se Sb Se Se", "substrate_atoms": 144, "positions_from_the_learned_potential_A": [[4.9, 4.98, 7.62], [6.58, 0.99, 7.62], [4.22, 0.97, 7.07], [7.25, 4.96, 7.07], [3.85, 2.94, 8.5], [7.62, 6.94, 8.5], [3.89, 7.01, 8.55], [7.59, 3.02, 8.55], [1.9, 6.97, 9.96], [1.92, 2.98, 9.96], [5.69, 3.0, 10.11], [5.79, 6.99, 10.12], [1.95, 4.98, 11.3], [1.87, 0.99, 11.3], [5.75, 1.01, 11.46], [5.72, 4.99, 11.46], [3.74, 1.01, 12.86], [0.09, 5.0, 12.86], [3.77, 4.97, 12.9], [0.06, 0.98, 12.9], [3.25, 6.99, 14.19], [0.57, 3.0, 14.19], [3.05, 2.98, 14.22], [0.77, 6.97, 14.22], [4.6, 6.98, 16.22], [6.88, 2.99, 16.22], [4.4, 2.98, 16.25], [7.08, 6.96, 16.25], [3.88, 4.99, 17.54], [7.59, 1.01, 17.54], [3.91, 0.97, 17.58], [7.57, 4.96, 17.58], [1.91, 0.99, 19.0], [1.92, 4.98, 19.0], [5.7, 4.98, 19.13], [5.77, 0.99, 19.13], [1.95, 6.98, 20.35], [1.88, 2.99, 20.35], [5.74, 2.99, 20.48], [5.73, 6.98, 20.48], [3.74, 3.01, 21.9], [0.09, 7.0, 21.9], [3.77, 6.97, 21.94], [0.06, 2.98, 21.94], [3.25, 1.01, 23.23], [0.57, 5.0, 23.23], [3.05, 4.98, 23.26], [0.77, 0.99, 23.26], [4.6, 1.0, 25.26], [6.88, 4.99, 25.26], [4.4, 4.97, 25.3], [7.08, 0.98, 25.3], [3.88, 6.99, 26.59], [7.59, 3.0, 26.59], [3.91, 2.97, 26.63], [7.57, 6.96, 26.63], [1.9, 3.02, 28.02], [1.93, 6.96, 28.03], [5.7, 7.0, 28.19], [5.77, 3.01, 28.19], [1.9, 0.97, 29.27], [1.92, 4.99, 29.41], [5.77, 5.01, 29.54], [5.72, 0.99, 29.48], [3.8, 5.09, 30.99], [0.05, 0.92, 30.84], [3.72, 0.92, 30.84], [0.07, 5.03, 30.99], [3.15, 2.95, 32.03], [0.35, 7.08, 32.3], [2.78, 6.98, 32.48], [0.68, 2.92, 32.12], [4.9, 12.96, 7.62], [6.58, 8.97, 7.62], [4.22, 8.95, 7.07], [7.25, 12.94, 7.07], [3.85, 10.92, 8.5], [7.62, 14.91, 8.5], [3.89, 14.99, 8.55], [7.59, 11.0, 8.55], [1.9, 14.95, 9.96], [1.92, 10.96, 9.96], [5.69, 10.98, 10.11], [5.79, 14.97, 10.12], [1.95, 12.95, 11.3], [1.87, 8.96, 11.3], [5.75, 8.99, 11.46], [5.72, 12.97, 11.46], [3.74, 8.99, 12.86], [0.09, 12.98, 12.86], [3.77, 12.95, 12.9], [0.06, 8.96, 12.9], [3.25, 14.96, 14.19], [0.57, 10.97, 14.19], [3.05, 10.96, 14.22], [0.77, 14.95, 14.22], [4.6, 14.96, 16.22], [6.88, 10.97, 16.22], [4.4, 10.95, 16.25], [7.08, 14.94, 16.25], [3.88, 12.97, 17.54], [7.59, 8.98, 17.54], [3.91, 8.95, 17.58], [7.57, 12.94, 17.58], [1.91, 8.97, 19.0], [1.92, 12.96, 19.0], [5.7, 12.96, 19.13], [5.77, 8.97, 19.13], [1.95, 14.96, 20.35], [1.88, 10.97, 20.35], [5.74, 10.97, 20.48], [5.73, 14.95, 20.48], [3.74, 10.99, 21.9], [0.09, 14.97, 21.9], [3.77, 14.94, 21.94], [0.06, 10.95, 21.94], [3.25, 8.98, 23.23], [0.57, 12.97, 23.23], [3.05, 12.96, 23.26], [0.77, 8.97, 23.26], [4.6, 8.98, 25.26], [6.88, 12.97, 25.26], [4.4, 12.95, 25.3], [7.08, 8.96, 25.3], [3.88, 14.97, 26.59], [7.59, 10.98, 26.59], [3.91, 10.95, 26.63], [7.57, 14.94, 26.63], [1.92, 10.96, 28.05], [1.92, 14.92, 27.99], [5.7, 14.95, 28.17], [5.76, 10.98, 28.2], [2.05, 8.95, 29.38], [1.89, 12.96, 29.38], [5.72, 12.98, 29.56], [5.69, 8.99, 29.55], [3.74, 13.06, 30.98], [0.1, 8.97, 30.83], [3.79, 8.92, 31.11], [0.03, 13.05, 30.97], [3.36, 11.05, 32.34], [0.4, 14.99, 32.39], [2.87, 15.02, 32.32], [0.98, 11.0, 31.87], [6.42, 8.17, 60.13], [4.5, 5.07, 58.78], [4.5, 7.69, 58.41], [4.49, 1.68, 58.6], [6.4, 15.95, 57.97], [6.41, 4.3, 56.9], [4.5, 13.63, 56.85], [6.4, 11.51, 56.2], [6.42, 6.66, 55.91], [4.49, 9.73, 55.35], [6.41, 0.61, 55.39], [4.5, 3.63, 54.64], [4.49, 14.73, 54.51], [6.41, 12.58, 53.82], [4.5, 6.08, 53.79], [4.5, 10.4, 52.75], [6.4, 8.59, 52.5], [6.41, 2.81, 52.23], [6.41, 5.46, 51.88], [6.41, 15.71, 51.65], [4.5, 2.82, 50.37], [4.5, 13.08, 50.14], [4.5, 15.73, 49.79], [4.5, 9.95, 49.53], [6.41, 8.13, 49.28], [6.41, 12.45, 48.23], [4.5, 5.96, 48.2], [6.41, 3.82, 47.59], [6.41, 14.88, 47.36], [4.5, 2.03, 46.74], [6.41, 8.76, 46.65], [4.5, 11.86, 46.0], [4.5, 6.98, 45.78], [6.41, 4.84, 45.18], [4.5, 14.3, 45.15], [4.5, 2.66, 44.1], [6.4, 0.85, 43.85], [6.41, 11.03, 43.59], [6.41, 13.67, 43.23], [6.41, 7.97, 43.0], [4.5, 11.04, 41.73], [4.5, 5.34, 41.49], [4.5, 7.99, 41.14], [4.5, 2.21, 40.88], [6.41, 0.4, 40.63], [6.41, 4.71, 39.58], [4.47, 13.95, 39.62], [6.38, 11.93, 38.79], [6.44, 7.14, 38.7], [4.49, 10.12, 37.95], [6.38, 0.95, 38.01], [4.49, 4.12, 37.51], [4.44, 15.02, 37.16], [6.4, 12.99, 36.4], [4.53, 6.51, 36.5], [4.43, 10.8, 35.31], [6.33, 9.09, 34.61], [6.48, 3.07, 35.73], [6.39, 5.34, 34.48], [4.24, 15.82, 34.22], [2.59, 8.17, 60.13], [0.68, 5.07, 58.78], [0.68, 7.69, 58.41], [0.67, 1.68, 58.6], [2.58, 15.95, 57.97], [2.59, 4.3, 56.9], [0.67, 13.63, 56.85], [2.58, 11.51, 56.2], [2.59, 6.66, 55.91], [0.67, 9.73, 55.35], [2.58, 0.61, 55.39], [0.67, 3.63, 54.64], [0.67, 14.73, 54.51], [2.58, 12.58, 53.82], [0.67, 6.08, 53.79], [0.67, 10.4, 52.75], [2.58, 8.59, 52.5], [2.58, 2.81, 52.23], [2.59, 5.46, 51.88], [2.58, 15.71, 51.65], [0.67, 2.82, 50.37], [0.67, 13.08, 50.14], [0.67, 15.73, 49.79], [0.67, 9.95, 49.53], [2.59, 8.13, 49.28], [2.58, 12.45, 48.23], [0.67, 5.96, 48.2], [2.58, 3.82, 47.59], [2.59, 14.88, 47.36], [0.67, 2.03, 46.74], [2.59, 8.76, 46.65], [0.67, 11.86, 46.0], [0.67, 6.98, 45.78], [2.58, 4.84, 45.18], [0.67, 14.3, 45.15], [0.67, 2.66, 44.1], [2.58, 0.85, 43.85], [2.58, 11.03, 43.59], [2.59, 13.67, 43.23], [2.58, 7.97, 43.0], [0.67, 11.04, 41.73], [0.67, 5.34, 41.49], [0.67, 7.99, 41.14], [0.67, 2.21, 40.88], [2.59, 0.4, 40.63], [2.58, 4.71, 39.58], [0.66, 14.08, 39.45], [2.57, 11.94, 38.81], [2.54, 7.06, 38.45], [0.63, 10.1, 37.84], [2.58, 0.98, 37.96], [0.71, 4.05, 37.34], [0.66, 15.18, 37.09], [2.55, 13.03, 36.43], [0.72, 6.41, 36.17], [0.61, 10.75, 35.29], [2.54, 8.95, 34.91], [3.42, 2.27, 34.64], [2.73, 5.52, 34.6], [0.79, 1.79, 34.34]], "relaxed_positions_A": [[4.9, 4.98, 7.62], [6.58, 0.99, 7.62], [4.22, 0.97, 7.07], [7.25, 4.96, 7.07], [3.85, 2.94, 8.5], [7.62, 6.94, 8.5], [3.89, 7.01, 8.55], [7.59, 3.02, 8.55], [1.9, 6.97, 9.96], [1.92, 2.98, 9.96], [5.69, 3.0, 10.11], [5.79, 6.99, 10.12], [1.95, 4.98, 11.3], [1.87, 0.99, 11.3], [5.75, 1.01, 11.46], [5.72, 4.99, 11.46], [3.74, 1.01, 12.86], [0.09, 5.0, 12.86], [3.77, 4.97, 12.9], [0.06, 0.98, 12.9], [3.25, 6.99, 14.19], [0.57, 3.0, 14.19], [3.05, 2.98, 14.22], [0.77, 6.97, 14.22], [4.6, 6.98, 16.22], [6.88, 2.99, 16.22], [4.4, 2.98, 16.25], [7.08, 6.96, 16.25], [3.88, 4.99, 17.54], [7.59, 1.01, 17.54], [3.91, 0.97, 17.58], [7.57, 4.96, 17.58], [1.91, 0.99, 19.0], [1.92, 4.98, 19.0], [5.7, 4.98, 19.13], [5.77, 0.99, 19.13], [1.95, 6.98, 20.35], [1.88, 2.99, 20.35], [5.74, 2.99, 20.48], [5.73, 6.98, 20.48], [3.74, 3.01, 21.9], [0.09, 7.0, 21.9], [3.77, 6.97, 21.94], [0.06, 2.98, 21.94], [3.25, 1.01, 23.23], [0.57, 5.0, 23.23], [3.05, 4.98, 23.26], [0.77, 0.99, 23.26], [4.6, 1.0, 25.26], [6.88, 4.99, 25.26], [4.4, 4.97, 25.3], [7.08, 0.98, 25.3], [3.88, 6.99, 26.59], [7.59, 3.0, 26.59], [3.91, 2.97, 26.63], [7.57, 6.96, 26.63], [1.91, 3.01, 28.05], [1.93, 6.96, 28.06], [5.7, 6.99, 28.17], [5.78, 3.0, 28.17], [1.88, 0.97, 29.31], [1.91, 4.98, 29.46], [5.78, 5.0, 29.51], [5.73, 0.98, 29.44], [3.81, 5.09, 30.99], [0.03, 0.91, 30.88], [3.73, 0.91, 30.83], [0.04, 5.03, 31.02], [3.16, 2.94, 32.01], [0.35, 7.08, 32.33], [2.8, 6.98, 32.4], [0.69, 2.91, 32.12], [4.9, 12.96, 7.62], [6.58, 8.97, 7.62], [4.22, 8.95, 7.07], [7.25, 12.94, 7.07], [3.85, 10.92, 8.5], [7.62, 14.91, 8.5], [3.89, 14.99, 8.55], [7.59, 11.0, 8.55], [1.9, 14.95, 9.96], [1.92, 10.96, 9.96], [5.69, 10.98, 10.11], [5.79, 14.97, 10.12], [1.95, 12.95, 11.3], [1.87, 8.96, 11.3], [5.75, 8.99, 11.46], [5.72, 12.97, 11.46], [3.74, 8.99, 12.86], [0.09, 12.98, 12.86], [3.77, 12.95, 12.9], [0.06, 8.96, 12.9], [3.25, 14.96, 14.19], [0.57, 10.97, 14.19], [3.05, 10.96, 14.22], [0.77, 14.95, 14.22], [4.6, 14.96, 16.22], [6.88, 10.97, 16.22], [4.4, 10.95, 16.25], [7.08, 14.94, 16.25], [3.88, 12.97, 17.54], [7.59, 8.98, 17.54], [3.91, 8.95, 17.58], [7.57, 12.94, 17.58], [1.91, 8.97, 19.0], [1.92, 12.96, 19.0], [5.7, 12.96, 19.13], [5.77, 8.97, 19.13], [1.95, 14.96, 20.35], [1.88, 10.97, 20.35], [5.74, 10.97, 20.48], [5.73, 14.95, 20.48], [3.74, 10.99, 21.9], [0.09, 14.97, 21.9], [3.77, 14.94, 21.94], [0.06, 10.95, 21.94], [3.25, 8.98, 23.23], [0.57, 12.97, 23.23], [3.05, 12.96, 23.26], [0.77, 8.97, 23.26], [4.6, 8.98, 25.26], [6.88, 12.97, 25.26], [4.4, 12.95, 25.3], [7.08, 8.96, 25.3], [3.88, 14.97, 26.59], [7.59, 10.98, 26.59], [3.91, 10.95, 26.63], [7.57, 14.94, 26.63], [1.92, 10.96, 28.07], [1.92, 14.9, 28.03], [5.7, 14.94, 28.15], [5.76, 10.98, 28.18], [2.05, 8.96, 29.42], [1.88, 12.95, 29.45], [5.74, 12.97, 29.54], [5.7, 8.99, 29.52], [3.76, 13.04, 31.0], [0.1, 8.98, 30.86], [3.81, 8.93, 31.11], [0.03, 13.05, 31.03], [3.35, 11.02, 32.35], [0.42, 15.0, 32.44], [2.89, 15.03, 32.31], [0.92, 10.99, 31.95], [6.42, 8.2, 60.17], [4.5, 5.09, 58.82], [4.5, 7.72, 58.45], [4.49, 1.7, 58.64], [6.4, 15.97, 58.01], [6.41, 4.32, 56.94], [4.49, 13.66, 56.89], [6.4, 11.53, 56.23], [6.41, 6.69, 55.95], [4.49, 9.75, 55.39], [6.41, 0.63, 55.43], [4.5, 3.65, 54.68], [4.49, 14.75, 54.55], [6.4, 12.6, 53.86], [4.5, 6.11, 53.83], [4.49, 10.42, 52.78], [6.4, 8.61, 52.54], [6.41, 2.84, 52.27], [6.41, 5.48, 51.92], [6.41, 15.73, 51.69], [4.49, 2.85, 50.41], [4.5, 13.1, 50.17], [4.49, 15.75, 49.83], [4.5, 9.97, 49.57], [6.41, 8.16, 49.32], [6.41, 12.47, 48.27], [4.49, 5.98, 48.24], [6.41, 3.84, 47.63], [6.41, 14.91, 47.4], [4.49, 2.06, 46.77], [6.41, 8.78, 46.69], [4.49, 11.89, 46.04], [4.49, 7.0, 45.82], [6.4, 4.87, 45.22], [4.5, 14.33, 45.19], [4.49, 2.68, 44.14], [6.4, 0.88, 43.89], [6.41, 11.06, 43.63], [6.41, 13.7, 43.27], [6.41, 7.99, 43.04], [4.49, 11.07, 41.77], [4.5, 5.37, 41.53], [4.49, 8.01, 41.18], [4.5, 2.23, 40.92], [6.41, 0.42, 40.67], [6.41, 4.73, 39.62], [4.45, 13.95, 39.64], [6.36, 11.92, 38.75], [6.41, 7.17, 38.78], [4.46, 10.16, 37.93], [6.36, 1.01, 38.08], [4.5, 4.14, 37.54], [4.42, 15.04, 37.19], [6.39, 13.03, 36.4], [4.52, 6.5, 36.46], [4.38, 10.82, 35.16], [6.29, 9.1, 34.56], [6.49, 3.04, 35.77], [6.38, 5.31, 34.5], [4.25, 15.81, 34.24], [2.59, 8.2, 60.17], [0.67, 5.09, 58.82], [0.68, 7.72, 58.45], [0.67, 1.7, 58.64], [2.58, 15.97, 58.01], [2.59, 4.32, 56.94], [0.67, 13.66, 56.89], [2.58, 11.53, 56.23], [2.59, 6.69, 55.95], [0.67, 9.75, 55.39], [2.58, 0.63, 55.43], [0.67, 3.65, 54.68], [0.66, 14.75, 54.55], [2.58, 12.6, 53.86], [0.67, 6.11, 53.83], [0.67, 10.42, 52.78], [2.58, 8.61, 52.54], [2.58, 2.84, 52.27], [2.58, 5.48, 51.92], [2.58, 15.73, 51.69], [0.67, 2.85, 50.41], [0.67, 13.1, 50.17], [0.67, 15.75, 49.83], [0.67, 9.97, 49.57], [2.58, 8.16, 49.32], [2.58, 12.47, 48.27], [0.67, 5.98, 48.24], [2.58, 3.84, 47.63], [2.58, 14.91, 47.4], [0.67, 2.06, 46.77], [2.58, 8.78, 46.69], [0.67, 11.89, 46.04], [0.67, 7.0, 45.82], [2.58, 4.87, 45.22], [0.67, 14.33, 45.19], [0.67, 2.68, 44.14], [2.58, 0.88, 43.89], [2.58, 11.06, 43.63], [2.58, 13.7, 43.27], [2.58, 7.99, 43.04], [0.67, 11.07, 41.77], [0.67, 5.37, 41.53], [0.67, 8.01, 41.18], [0.67, 2.23, 40.92], [2.58, 0.42, 40.67], [2.58, 4.73, 39.62], [0.63, 14.13, 39.48], [2.58, 11.96, 38.8], [2.51, 7.05, 38.43], [0.61, 10.11, 37.78], [2.58, 1.02, 38.03], [0.68, 4.08, 37.36], [0.65, 15.24, 37.14], [2.53, 13.09, 36.45], [0.71, 6.42, 36.15], [0.57, 10.74, 35.25], [2.52, 8.95, 34.91], [3.44, 2.27, 34.62], [2.72, 5.55, 34.63], [0.85, 1.79, 34.4]], "largest_force_eV_per_A": 0.039}, "notes_on_the_results": {"warnings": ["The joined cell has rearranged, moving an atom of Se in Sb₂Se₃ by 3.7 Å, and another search could end elsewhere."]}, "run_times": ["structure search with the learned potential PET-MAD and D3 (264 atoms): 483 s on 16 vCPUs (AMD EPYC).", "r²SCAN+rVV10 potentials and edges of a bulk crystal in our DFT code, 2 runs (20 to 24 atoms): 14 to 27 s each on 16 vCPUs (AMD EPYC).", "HSE06 band edges of a bulk crystal in our DFT code (24 atoms): 10 s on 60 vCPUs (AMD EPYC).", "HSE06 band edges of a bulk crystal in our DFT code (20 atoms): 43 s on 16 vCPUs (AMD EPYC).", "r²SCAN+rVV10 relaxation of a slab in our DFT code (264 atoms): 587 s on 60 vCPUs (AMD EPYC).", "r²SCAN+rVV10 single point of a slab in our DFT code (264 atoms): 303 s on 60 vCPUs (AMD EPYC).", "r²SCAN+rVV10 relaxation of a slab in our DFT code, 2 runs (120 to 144 atoms): 161 to 174 s each on 16 vCPUs (AMD EPYC).", "r²SCAN+rVV10 single point of a slab in our DFT code, 2 runs (120 to 144 atoms): 209 to 225 s each on 16 vCPUs (Intel Xeon).", "r²SCAN+rVV10 relaxation of a slab in our DFT code, with no result as it stopped with an error, 2 runs: 320 to 428 s each on 16 vCPUs (AMD EPYC)."]}